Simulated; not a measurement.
{"series": "Local modes of B_Ga–Mn_Ga in wurtzite GaN, by charge", "what_changes": "the charge", "about": "These values are gathered from the members' own records, and the series may have further members that aren't given here. A pair of members is compared in the methods that have both. The methods disagree on it if two put it in opposite orders, each by more than any stated margin, and it's otherwise too close to tell if one is within that margin. Signs are counted likewise. A percentage is null where the mean size is within the margin. Agreement between methods doesn't show that they're right.", "quantities": [{"quantity": "the harmonic wavenumber of the highest local vibrational mode of the defect's light atoms and their neighbours, in cm⁻¹", "methods_and_checks": ["Plane-wave PAW DFT in VASP, by finite displacements, in cells of 64 to 224 sites. Each method relaxes the defect itself, on one fixed lattice. A mode counts as local only outside the host's phonon bands, so a defect with none may still vibrate faster than one whose mode lies in a gap between them. Another method's value is for the mode that is highest in r²SCAN, though it may not be that method's own highest. It's r²SCAN's value times their ratio, which may be from a smaller cell or fewer k-points. A small v is a vacancy. For modes of heavier atoms, r²SCAN passed a check against 45 measured lines in semiconductors, with none in an oxide. It found no mode for one. Its harmonic values of the rest were 2.0% off on average and 9% at worst, and its changes between defects in one host were 8% off, with the right sign in 269 of the 270 that were over 3%. HSE06 was about 2% off, and PBEsol and RPBE 3 to 4% too low."], "members": [{"member": "-1", "note": "In r²SCAN it lies 9% above the host's phonon bands. The light atom with the largest share is B (52%), which is nearest to N at 1.58 Å and N at 1.66 Å.", "r²SCAN": 812.0, "HSE06": 830.0, "PBEsol": 801.0, "RPBE": 815.0}, {"member": "0", "note": "In r²SCAN it lies 5% above the host's phonon bands, but so near them that the longest longitudinal optical waves, which the cell lacks, may reach it. The light atom with the largest share is B (45%), which is nearest to N at 1.62 Å and N at 1.65 Å.", "r²SCAN": 777.0, "HSE06": 796.0, "PBEsol": 767.0, "RPBE": 779.0}, {"member": "+1", "note": "In r²SCAN it lies 3% above the host's phonon bands, but so near them that the longest longitudinal optical waves, which the cell lacks, may reach it. The light atom with the largest share is B (41%), which is nearest to N at 1.65 Å and N at 1.65 Å.", "r²SCAN": 764.0, "HSE06": 780.0, "PBEsol": 755.0, "RPBE": 766.0}, {"member": "+2", "note": "In r²SCAN it lies 25% above the host's phonon bands. The light atom with the largest share is B (67%), which is nearest to N at 1.53 Å and N at 1.53 Å.", "r²SCAN": 926.0, "HSE06": 948.0, "PBEsol": 931.0, "RPBE": 946.0}], "agreement": {"margin": 10.0, "all methods": {"on_each_member's_sign": {"agree": 4, "disagree": 0}, "on_each_pair's_order": {"agree": 6, "disagree": 0}}, "HSE06 against r²SCAN": {"on_each_member's_sign": {"agree": 4, "disagree": 0}, "on_each_pair's_order": {"agree": 6, "disagree": 0}, "mean_difference": 18.8, "mean_absolute_difference_as_percent_of_the_mean_size": 2.3, "mean_absolute_difference_in_changes_between_members_as_percent_of_their_mean_size": 3.6}, "PBEsol against r²SCAN": {"on_each_member's_sign": {"agree": 4, "disagree": 0}, "on_each_pair's_order": {"agree": 6, "disagree": 0}, "mean_difference": -6.25, "mean_absolute_difference_as_percent_of_the_mean_size": 1.1, "mean_absolute_difference_in_changes_between_members_as_percent_of_their_mean_size": 9.4}, "RPBE against r²SCAN": {"on_each_member's_sign": {"agree": 4, "disagree": 0}, "on_each_pair's_order": {"agree": 6, "disagree": 0}, "mean_difference": 6.75, "mean_absolute_difference_as_percent_of_the_mean_size": 0.8, "mean_absolute_difference_in_changes_between_members_as_percent_of_their_mean_size": 10.6}}}]}